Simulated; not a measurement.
{"formula": "NaAgF3", "space_group": "P2_1/c", "property": "Bader charges", "method": {"name": "r²SCAN, with Bader's analysis of the density", "program": "our DFT code", "known_error": "In our tests on over 100 crystals, our DFT code's and VASP's mean charges of an element differed by 0.01 e in the median, and by about 0.3 e at most, in perchlorates, where our DFT code's match a calculation with all the electrons."}, "notes": ["A Bader charge is not an oxidation state: in a salt it's usually smaller, and in an alloy it also counts how the atoms share the space.", "Our own script averages the atoms' charges, and gives any maximum of the density on a bond between two like atoms of a non-metal or metalloid to those atoms.", "The remaining notes are on the crystal's structure and ground state.", "r²SCAN can choose the wrong magnetic order, or give one to a crystal that really has none."], "caution": "The crystal's structure or ground state is in some doubt; see the notes after the results.", "structure": {"cell": {"a": 5.671, "b": 5.854, "c": 9.851, "beta": 121.17}, "sites": [["Na", "4e", 0.2052, 0.057, 0.7203], ["Ag", "2a", 0, 0, 0], ["Ag", "2d", 0.5, 0, 0.5], ["F", "4e", 0.1674, 0.6795, 0.3892], ["F", "4e", 0.1442, 0.1859, 0.463], ["F", "4e", 0.4342, 0.1033, 0.2829]], "relaxed_in": "r²SCAN", "starting_structure": "a guess, made by putting other elements into another crystal's structure, and relaxing or resizing it with learned potentials"}, "values": {"mean_charges_e": {"Na": 0.91, "Ag": 1.24, "F": -0.72}, "mean_basin_volumes_Å3": {"Na": 8.4, "Ag": 16.1, "F": 15.2}}, "ground_state": {"method": "r²SCAN", "program": "our DFT code", "energy_above_hull_meV_per_atom": 3, "magnetic_order": "antiferromagnetic"}, "notes_on_the_results": {"notes": ["The remaining notes are on the crystal's structure and ground state.", "Without a U, the gap in r²SCAN of a compound with moments on an open d shell can be several times too narrow."]}, "run_times": {"this_property": ["Our DFT code, r²SCAN single point with Bader charges (40 atoms, 75 k-points, spin-polarised): 70 s on 16 vCPUs (AMD EPYC)."]}}